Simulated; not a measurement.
{"material": "I4/mmm Nd₂O₂Te(103) on Fm-3m PbF₂(110)", "family": "junctions of semiconductors and insulators", "design": {"substrate": "PbF2", "film": "Nd2O2Te", "fit": 1}, "method": "One abrupt interface between two stoichiometric slabs in vacuum, at 0 K, with the film strained to the substrate. Indices are on the axes of each space group's standard setting. Each crystal was relaxed beforehand in r²SCAN+rVV10 in VASP. The learned potential PET-MAD ranked its faces and endings, and with D3 chose the arrangement, and but for magnetic metals and some other magnets set the film's thinning and inner displacements and each slab's far face, which DFT holds as they are. r²SCAN+rVV10 in our DFT code (PAW, 480 eV, dipole correction) relaxed up to 6 Å on each side of the interface, and the same atoms of each slab alone, for up to three pairs of endings. The values are those of the pair with the highest work of separation less the cost of its two cuts, which is the potential's less what the bare slabs gain in DFT. Band edges are those of the unstrained bulk crystals in HSE06, plus any spin–orbit shift, lined up by the atoms' potentials in each slab's middle, and followed to the interface along any field there. The spin–orbit shifts of PbF₂ are HSE06's own, on that build. They're how far the whole zone's edges move, against the mean potential, when the coupling is turned on. The spin–orbit shifts of Nd₂O₂Te are from r²SCAN in VASP.", "check_against_measurements": {"summary": "The valence offsets were compared with published measurements on 103 pairs, whatever face was measured, and the conduction offsets on 40, many of them derived from measured gaps. They were 0.91 and 0.93 eV off (root mean square). Half of the valence offsets were within 0.38 eV, but 19 missed by over 1 eV, and the worst by 3.9 eV. Sorted afterwards, those with a face that is said to be made neutral by a partly filled plane, or with a warning of a field, did no better than predicting no change, and those with a gap of over 6 eV were about 1.2 eV off. The work and the dipole are unchecked. About a fifth of the library was added after this comparison: most of its magnets, ordered alloys and semimetals, every crystal of over 24 atoms, and those with Pr, Nd or a noble gas.", "properties": {"valence offset": {"bar": "missed, with a mean error in a change of 0.92 eV, against a bar of 0.35 and 1.76 for predicting no change", "least_change_taken_as_resolved": "0.95 eV"}, "conduction offset": {"bar": "missed, with a mean error in a change of 0.70 eV, against a bar of 0.35 and 1.42 for predicting no change", "least_change_taken_as_resolved": "0.95 eV"}}}, "known_limit": "Our DFT code often warns that a k-mesh, which is shifted off Γ, lacks the crystal's symmetry. For 107 bulk crystals with that warning, the HSE06 gaps were within 0.1 eV of VASP's. Its effect on the slabs is untested.", "warnings": ["The 4f electrons of Nd are held in the core, as for a trivalent atom, by pslibrary's PAW files with an added f projector that was set by agreement with VASP.", "In real Nd₂O₂Te, 4f levels can lie inside this gap, which may then be narrower, and neither code has them.", "Nothing tests how far the two crystals would react in time, or whether this interface could be grown. Other faces, endings or oxygen contents can give very different values."], "caution": "Some of these results are doubtful; see the notes after them.", "substrate": {"formula": "PbF2", "space_group": "Fm-3m", "lattice_lengths_A": [5.894, 5.894, 5.894], "face": "(110)", "cells_in_the_ending": 1, "outer_planes_before_relaxing": "PbF₂, PbF₂ at 2.1 Å", "on_the_relaxed_bare_face": "each element's outermost atom lies at a depth of 0.0 Å for Pb and 0.1 Å for F", "hse06_gap_eV": 5.32, "r2scan_rvv10_gap_without_spin_orbit_coupling_eV": 4.88, "spin_orbit_coupling_included": true, "bare_ionisation_energy_eV": 7.13, "bare_electron_affinity_eV": 1.81}, "film": {"formula": "Nd2O2Te", "space_group": "I4/mmm", "lattice_lengths_A": [4.046, 4.046, 12.863], "face": "(103)", "cells_in_the_ending": 1, "outer_planes_before_relaxing": "O, Nd₂Te at 0.7 Å, O at 1.5 Å, O at 2.9 Å", "on_the_relaxed_bare_face": "each element's outermost atom lies at a depth of 0.0 Å for O, 0.7 Å for Te and 0.7 Å for Nd", "note": "The lattice lengths are the unstrained crystal's, and the bare levels the strained film's.", "hse06_gap_eV": 2.17, "r2scan_rvv10_gap_without_spin_orbit_coupling_eV": 1.97, "spin_orbit_coupling_included": true, "bare_ionisation_energy_eV": 4.53, "bare_electron_affinity_eV": 2.36}, "fit": "2 cells of Nd₂O₂Te(103) on 3 of PbF₂(110), with [010] along [1-10], in 73.7 Å² and 151 atoms; the film is strained by +3.0% and +0.0% in the plane and −0.6% along its normal", "values": {"valence_offset_eV": 3.39, "conduction_offset_eV": 0.24, "work_of_separation_J_per_m2": 0.86, "shortest_distance_across_A": 2.27, "interface_dipole_eV": 0.78, "alignment": "staggered (type II), with the lower conduction edge in PbF₂ and the higher valence edge in Nd₂O₂Te"}, "standard_errors": {}, "definitions": {"valence_offset_eV": "The film's valence edge less the substrate's.", "conduction_offset_eV": "The film's conduction edge less the substrate's.", "work_of_separation_J_per_m2": "The energy to part the interface into two relaxed slabs, with the film still strained.", "shortest_distance_across_A": "The shortest distance between an atom of the substrate and one of the film.", "interface_dipole_eV": "How far joining raises the film's levels against the substrate's, from where a common vacuum level puts them."}, "search": ["the learned potential PET-MAD, with D3's dispersion, relaxed 32 placings, and has a work of separation of 0.86 J/m² for this one", "PbF₂ ends, before relaxing and in one cell of its face, in PbF₂, PbF₂ at 2.1 Å", "Nd₂O₂Te ends, before relaxing and in one cell of its face, in O, Nd₂Te at 0.7 Å, O at 1.5 Å, O at 2.9 Å", "the potential has no spin, and was given La in place of Nd"], "other_endings": [], "bonding": "shortest distance across 2.27 Å (O–Pb, the film's atom first); contacts within 1.17 times their covalent radii and 0.7 Å of both atoms' shortest: O–Pb 1.4 per nm² at 2.27 Å, Nd–F 8.1 per nm² at 2.35–2.94 Å, Te–Pb 2.7 per nm² at 2.87–3.10 Å", "structure": {"cell_A": [[4.168, 0.0, 0.0], [0.0, 17.681, 0.0], [0.0, 0.0, 51.2]], "symbols": "Pb F F Pb F F Pb F F Pb F F Pb F F Pb F F Pb F F Pb F F Pb F F Pb F F Pb F F Pb F F Pb F F Pb F F Pb F F Pb F F Pb F F Pb F F Pb F F Pb F F Pb F F Pb F F Pb F F Pb F F Pb F F Pb F F Pb F F O Nd Te Nd O O Nd Te Nd O O Nd Te Nd O O Nd Te Nd O O Nd Te Nd O O Nd Te Nd O O Nd Te Nd O O Nd Te Nd O O Nd Te Nd O O Nd Te Nd O O Nd Te Nd O O Nd Te Nd O O Nd Te Nd O O Nd Te Nd O", "substrate_atoms": 81, "positions_from_the_learned_potential_A": [[4.15, 17.68, 6.5], [2.09, 1.39, 6.57], [2.08, 4.5, 6.54], [2.08, 2.95, 8.38], [4.16, 4.49, 8.4], [4.17, 1.4, 8.41], [4.16, 17.68, 10.63], [2.08, 1.46, 10.62], [2.09, 4.43, 10.61], [2.08, 2.95, 12.68], [0.0, 4.42, 12.68], [0.0, 1.47, 12.68], [0.0, 0.0, 14.77], [2.08, 1.47, 14.77], [2.08, 4.42, 14.77], [2.08, 2.95, 16.85], [0.0, 4.42, 16.85], [0.0, 1.47, 16.85], [0.02, 17.61, 19.03], [2.13, 1.52, 19.05], [2.15, 4.34, 19.01], [2.29, 2.95, 20.89], [0.07, 4.33, 20.89], [0.0, 1.47, 20.99], [1.16, 1.18, 23.58], [3.7, 2.81, 23.83], [1.61, 4.73, 24.21], [4.15, 5.89, 6.5], [2.09, 7.28, 6.57], [2.08, 10.39, 6.54], [2.08, 8.84, 8.38], [4.16, 10.38, 8.4], [4.17, 7.29, 8.41], [4.16, 5.89, 10.63], [2.08, 7.35, 10.62], [2.09, 10.32, 10.61], [2.08, 8.84, 12.68], [0.0, 10.31, 12.68], [0.0, 7.37, 12.68], [0.0, 5.89, 14.77], [2.08, 7.37, 14.77], [2.08, 10.31, 14.77], [2.08, 8.84, 16.85], [0.0, 10.31, 16.85], [0.0, 7.37, 16.85], [0.01, 5.91, 18.88], [2.09, 7.29, 18.88], [2.03, 10.36, 19.0], [1.97, 8.83, 20.99], [4.08, 10.23, 20.91], [4.08, 7.35, 21.02], [3.98, 5.94, 23.08], [1.67, 7.4, 23.45], [1.97, 10.27, 22.85], [4.15, 11.78, 6.5], [2.09, 13.18, 6.57], [2.08, 16.28, 6.54], [2.08, 14.73, 8.38], [4.16, 16.28, 8.4], [4.17, 13.19, 8.41], [4.16, 11.78, 10.63], [2.08, 13.24, 10.62], [2.09, 16.22, 10.61], [2.08, 14.73, 12.68], [0.0, 16.21, 12.68], [0.0, 13.26, 12.68], [0.0, 11.79, 14.77], [2.08, 13.26, 14.77], [2.08, 16.21, 14.77], [2.08, 14.73, 16.85], [0.0, 16.21, 16.85], [0.0, 13.26, 16.85], [4.13, 11.8, 18.96], [2.04, 13.37, 19.14], [2.1, 16.17, 19.08], [2.08, 14.71, 21.08], [0.0, 16.01, 20.88], [4.12, 13.17, 21.11], [4.0, 11.51, 23.14], [2.01, 12.97, 23.73], [3.62, 17.41, 24.02], [1.65, 6.46, 44.7], [1.64, 8.71, 44.02], [1.64, 2.64, 44.02], [3.72, 5.6, 44.02], [3.73, 7.81, 43.29], [1.65, 9.12, 41.75], [3.73, 2.59, 41.1], [1.65, 5.41, 41.07], [3.73, 8.27, 40.96], [1.65, 1.68, 40.3], [3.73, 3.03, 38.74], [3.73, 5.36, 38.05], [1.65, 8.15, 38.03], [1.65, 2.11, 38.02], [1.65, 4.43, 37.33], [3.73, 5.8, 35.82], [3.73, 8.13, 35.13], [3.73, 2.08, 35.11], [1.65, 4.88, 35.09], [1.65, 7.21, 34.41], [3.73, 8.58, 32.89], [1.65, 2.07, 32.2], [3.73, 4.86, 32.18], [1.65, 7.66, 32.16], [1.65, 9.98, 31.48], [1.65, 2.5, 29.93], [1.64, 4.76, 29.15], [3.73, 7.59, 29.1], [3.73, 1.6, 29.18], [3.73, 3.84, 28.39], [1.66, 5.23, 26.9], [1.7, 7.37, 25.97], [3.81, 10.33, 26.13], [3.72, 4.22, 26.03], [3.77, 6.52, 25.32], [3.73, 15.3, 44.7], [3.73, 17.55, 44.02], [3.73, 11.48, 44.02], [1.64, 14.44, 44.02], [1.65, 16.65, 43.29], [3.73, 0.28, 41.75], [1.65, 11.43, 41.1], [3.73, 14.25, 41.07], [1.65, 17.11, 40.96], [3.73, 10.52, 40.3], [1.65, 11.87, 38.74], [1.65, 14.2, 38.05], [3.73, 16.99, 38.03], [3.73, 10.95, 38.02], [3.73, 13.27, 37.33], [1.65, 14.65, 35.82], [1.65, 16.97, 35.13], [1.65, 10.93, 35.11], [3.73, 13.72, 35.09], [3.73, 16.05, 34.41], [1.65, 17.42, 32.89], [3.73, 10.91, 32.2], [1.65, 13.7, 32.18], [3.73, 16.5, 32.16], [3.73, 1.14, 31.48], [3.74, 11.31, 29.92], [3.73, 13.56, 29.22], [1.65, 16.42, 29.22], [1.65, 10.42, 29.11], [1.66, 12.69, 28.47], [3.72, 14.04, 26.91], [3.69, 16.29, 26.18], [1.61, 1.5, 26.46], [1.66, 13.23, 26.12], [1.62, 15.49, 25.58]], "relaxed_positions_A": [[4.15, 17.68, 6.5], [2.09, 1.39, 6.57], [2.08, 4.5, 6.54], [2.08, 2.95, 8.38], [4.16, 4.49, 8.4], [4.17, 1.4, 8.41], [4.16, 17.68, 10.63], [2.08, 1.46, 10.62], [2.09, 4.43, 10.61], [2.08, 2.95, 12.68], [0.0, 4.42, 12.68], [0.0, 1.47, 12.68], [0.0, 0.0, 14.77], [2.08, 1.47, 14.77], [2.08, 4.42, 14.77], [2.08, 2.95, 16.85], [0.0, 4.42, 16.85], [0.0, 1.47, 16.85], [0.02, 17.63, 19.06], [2.12, 1.53, 19.04], [2.15, 4.34, 18.98], [2.25, 2.96, 20.9], [0.08, 4.31, 20.83], [-0.01, 1.49, 20.94], [1.2, 1.21, 23.65], [3.7, 2.85, 23.93], [1.56, 4.74, 24.1], [4.15, 5.89, 6.5], [2.09, 7.28, 6.57], [2.08, 10.39, 6.54], [2.08, 8.84, 8.38], [4.16, 10.38, 8.4], [4.17, 7.29, 8.41], [4.16, 5.89, 10.63], [2.08, 7.35, 10.62], [2.09, 10.32, 10.61], [2.08, 8.84, 12.68], [0.0, 10.31, 12.68], [0.0, 7.37, 12.68], [0.0, 5.89, 14.77], [2.08, 7.37, 14.77], [2.08, 10.31, 14.77], [2.08, 8.84, 16.85], [0.0, 10.31, 16.85], [0.0, 7.37, 16.85], [0.02, 5.92, 18.91], [2.1, 7.3, 18.85], [2.03, 10.34, 18.99], [1.97, 8.83, 21.02], [4.09, 10.2, 20.91], [4.12, 7.35, 20.97], [3.92, 5.92, 23.07], [1.6, 7.42, 23.46], [1.94, 10.28, 22.84], [4.15, 11.78, 6.5], [2.09, 13.18, 6.57], [2.08, 16.28, 6.54], [2.08, 14.73, 8.38], [4.16, 16.28, 8.4], [4.17, 13.19, 8.41], [4.16, 11.78, 10.63], [2.08, 13.24, 10.62], [2.09, 16.22, 10.61], [2.08, 14.73, 12.68], [0.0, 16.21, 12.68], [0.0, 13.26, 12.68], [0.0, 11.79, 14.77], [2.08, 13.26, 14.77], [2.08, 16.21, 14.77], [2.08, 14.73, 16.85], [0.0, 16.21, 16.85], [0.0, 13.26, 16.85], [4.14, 11.79, 19.01], [2.05, 13.36, 19.09], [2.11, 16.15, 19.07], [2.07, 14.71, 21.04], [0.02, 16.06, 20.88], [4.18, 13.26, 20.99], [3.99, 11.49, 23.22], [1.94, 12.9, 23.81], [3.64, 17.48, 24.09], [1.65, 6.4, 44.54], [1.64, 8.66, 43.86], [1.64, 2.58, 43.85], [3.72, 5.55, 43.86], [3.73, 7.76, 43.13], [1.65, 9.06, 41.59], [3.73, 2.53, 40.94], [1.65, 5.36, 40.91], [3.73, 8.21, 40.79], [1.65, 1.62, 40.14], [3.73, 2.97, 38.58], [3.73, 5.3, 37.89], [1.65, 8.09, 37.87], [1.65, 2.05, 37.86], [1.65, 4.37, 37.17], [3.73, 5.75, 35.66], [3.73, 8.08, 34.97], [3.73, 2.03, 34.95], [1.65, 4.83, 34.93], [1.65, 7.15, 34.24], [3.73, 8.52, 32.73], [1.65, 2.01, 32.04], [3.73, 4.81, 32.02], [1.65, 7.6, 32.0], [1.65, 9.93, 31.32], [1.64, 2.49, 29.81], [1.64, 4.71, 29.05], [3.7, 7.56, 28.95], [3.73, 1.61, 29.1], [3.72, 3.84, 28.32], [1.64, 5.18, 26.8], [1.66, 7.31, 25.92], [3.85, 10.31, 26.09], [3.72, 4.23, 26.02], [3.74, 6.49, 25.26], [3.73, 15.24, 44.54], [3.73, 17.5, 43.86], [3.73, 11.42, 43.85], [1.64, 14.39, 43.86], [1.65, 16.6, 43.13], [3.73, 0.22, 41.59], [1.65, 11.37, 40.94], [3.73, 14.2, 40.91], [1.65, 17.05, 40.79], [3.73, 10.46, 40.14], [1.65, 11.81, 38.58], [1.65, 14.14, 37.89], [3.73, 16.93, 37.87], [3.73, 10.89, 37.86], [3.73, 13.21, 37.17], [1.65, 14.59, 35.66], [1.65, 16.92, 34.97], [1.65, 10.87, 34.95], [3.73, 13.67, 34.93], [3.73, 15.99, 34.24], [1.65, 17.37, 32.73], [3.73, 10.85, 32.04], [1.65, 13.65, 32.02], [3.73, 16.44, 32.0], [3.73, 1.08, 31.32], [3.74, 11.28, 29.79], [3.74, 13.51, 29.12], [1.68, 16.39, 29.11], [1.65, 10.43, 29.04], [1.66, 12.68, 28.39], [3.73, 14.06, 26.84], [3.7, 16.3, 26.17], [1.6, 1.5, 26.48], [1.66, 13.33, 26.11], [1.62, 15.54, 25.52]], "largest_force_eV_per_A": 0.073}, "notes_on_the_results": {"warnings": ["In the slab of Nd₂O₂Te, the elements' potentials have shifted from the bulk's by amounts that differ by 0.31 eV, and their mean places its edges.", "The joined cell has rearranged, moving an atom of F in PbF₂ by 2.3 Å, and another search could end elsewhere.", "The comparison with measurements had no search of the whole zone, and took every spin–orbit shift from r²SCAN, so it doesn't test how the edges of PbF₂ are found here."]}, "run_times": ["structure search with the learned potential PET-MAD and D3 (151 atoms): 541 s on 16 vCPUs (AMD EPYC).", "r²SCAN+rVV10 potentials and edges of a bulk crystal in our DFT code, 2 runs (3 to 5 atoms): 5 to 9 s each on 16 vCPUs (AMD EPYC, Intel Xeon).", "HSE06 band edges of a bulk crystal in our DFT code (3 atoms): 6 s on 16 vCPUs (AMD EPYC).", "HSE06 band edges of a bulk crystal in our DFT code (5 atoms): 28 s on 16 vCPUs (AMD EPYC).", "r²SCAN+rVV10 relaxation of a slab in our DFT code, 3 runs (70 to 151 atoms): 217 to 1,200 s each on 16 vCPUs (Intel Xeon).", "r²SCAN+rVV10 single point of a slab in our DFT code, 3 runs (70 to 151 atoms): 51 to 211 s each on 16 vCPUs (AMD EPYC).", "HSE06 band edges of PbF₂, at listed points and over the zone, in our DFT code (3 atoms): 8 s on 16 vCPUs (AMD EPYC).", "HSE06 band edges of PbF₂ over the zone, without and with spin–orbit coupling, each started from r²SCAN, in our DFT code (3 atoms): 28 s on 16 vCPUs (Intel Xeon).", "HSE06 band edges of Nd₂O₂Te, at listed points and over the zone, in our DFT code (5 atoms): 29 s on 16 vCPUs (Intel Xeon)."]}